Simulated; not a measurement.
{"series": "Wet etching by F⁻, with 3 further water molecules: Ge(GeH₃)–H, with H or F on the centre", "what_changes": "the number of F groups on the centre", "about": "These values are gathered from the members' own records, and the series may have further members that aren't given here. A pair of members is compared in the methods that have both. The methods disagree on it if two put it in opposite orders, each by more than any stated margin, and it's otherwise too close to tell if one is within that margin. Signs are counted likewise. A percentage is null where the mean size is within the margin. Agreement between methods doesn't show that they're right.", "quantities": [{"quantity": "the free-energy barrier at 25 °C, in kJ/mol, as the largest rise from the separate reactants, their complex or an intermediate", "methods_and_checks": ["Each cluster is a free molecule, whose name gives the bond that breaks after a dash, or as atoms 1 and 2 of its SMILES, and one step's rate isn't a film's etch rate. The functionals' values are def2-TZVPD single points by PySCF 2.15.1, in SMD water unless another continuum is named, on B3LYP-D4's structures, which a learned potential proposed, and with B3LYP-D4's vibrations. Any CCSD(T) is Psi4 1.11's DLPNO, with MP2's correction to the basis limit and ωB97M-V's solvation. The separate reactants are the cluster alone, and the etchant with its waters, each at 1 mol/L but for water, which is pure. Every method's barrier is along the path whose top is the lowest found by ωB97M-V, though it may start from a minimum beside that path, and every method's highest free energy is on that same path, which needn't be the lowest by the other methods. These calculations missed their check against measurements. ωB97M-V's barriers are 13 kJ/mol (17%) off on average for molecules in water, and order 49 of 53 clearly different pairs rightly, but its differences are about as far off as the measured ones are large. Against films' etch rates it's 27 kJ/mol (30%) off for Si, Ge and their compounds, and 44 (54%) too low for metals' oxides. It orders only 24 of 35 clear pairs of films rightly, and wrongly makes nitride faster than silica in dilute HF, and Ge slower than Si in H₂O₂."], "members": [{"member": "GeH₂(GeH₃)–H", "note": "Direct.", "ωB97M-V": 175.7, "PBE0-D3(BJ)": 166.9, "r²SCAN-D4": 157.3, "LC-ωPBE-D3(BJ)": 180.3, "CCSD(T)": 191.7, "ωB97M-V in C-PCM": 174.5}, {"member": "Ge(GeH₃)F₂–H", "note": "Associative.", "ωB97M-V": 142.5, "PBE0-D3(BJ)": 134.6, "r²SCAN-D4": 108.0, "LC-ωPBE-D3(BJ)": 148.5, "ωB97M-V in C-PCM": 128.7}], "agreement": {"margin": 4.0, "all methods": {"on_each_member's_sign": {"agree": 2, "disagree": 0}, "on_each_pair's_order": {"agree": 1, "disagree": 0}}, "PBE0-D3(BJ) against ωB97M-V": {"on_each_member's_sign": {"agree": 2, "disagree": 0}, "on_each_pair's_order": {"agree": 1, "disagree": 0}, "mean_difference": -8.35, "mean_absolute_difference_as_percent_of_the_mean_size": 5.2, "mean_absolute_difference_in_changes_between_members_as_percent_of_their_mean_size": 2.7}, "r²SCAN-D4 against ωB97M-V": {"on_each_member's_sign": {"agree": 2, "disagree": 0}, "on_each_pair's_order": {"agree": 1, "disagree": 0}, "mean_difference": -26.4, "mean_absolute_difference_as_percent_of_the_mean_size": 16.6, "mean_absolute_difference_in_changes_between_members_as_percent_of_their_mean_size": 48.5}, "LC-ωPBE-D3(BJ) against ωB97M-V": {"on_each_member's_sign": {"agree": 2, "disagree": 0}, "on_each_pair's_order": {"agree": 1, "disagree": 0}, "mean_difference": 5.3, "mean_absolute_difference_as_percent_of_the_mean_size": 3.3, "mean_absolute_difference_in_changes_between_members_as_percent_of_their_mean_size": 4.2}, "ωB97M-V in C-PCM against ωB97M-V": {"on_each_member's_sign": {"agree": 2, "disagree": 0}, "on_each_pair's_order": {"agree": 1, "disagree": 0}, "mean_difference": -7.5, "mean_absolute_difference_as_percent_of_the_mean_size": 4.7, "mean_absolute_difference_in_changes_between_members_as_percent_of_their_mean_size": 38.0}}}, {"quantity": "the path's highest free energy above the separate reactants at 25 °C, in kJ/mol", "methods_and_checks": ["Each cluster is a free molecule, whose name gives the bond that breaks after a dash, or as atoms 1 and 2 of its SMILES, and one step's rate isn't a film's etch rate. The functionals' values are def2-TZVPD single points by PySCF 2.15.1, in SMD water unless another continuum is named, on B3LYP-D4's structures, which a learned potential proposed, and with B3LYP-D4's vibrations. Any CCSD(T) is Psi4 1.11's DLPNO, with MP2's correction to the basis limit and ωB97M-V's solvation. The separate reactants are the cluster alone, and the etchant with its waters, each at 1 mol/L but for water, which is pure. Every method's barrier is along the path whose top is the lowest found by ωB97M-V, though it may start from a minimum beside that path, and every method's highest free energy is on that same path, which needn't be the lowest by the other methods. These calculations missed their check against measurements. ωB97M-V's barriers are 13 kJ/mol (17%) off on average for molecules in water, and order 49 of 53 clearly different pairs rightly, but its differences are about as far off as the measured ones are large. Against films' etch rates it's 27 kJ/mol (30%) off for Si, Ge and their compounds, and 44 (54%) too low for metals' oxides. It orders only 24 of 35 clear pairs of films rightly, and wrongly makes nitride faster than silica in dilute HF, and Ge slower than Si in H₂O₂."], "members": [{"member": "GeH₂(GeH₃)–H", "ωB97M-V": 175.7, "PBE0-D3(BJ)": 166.9, "r²SCAN-D4": 157.3, "LC-ωPBE-D3(BJ)": 180.3, "CCSD(T)": 191.7, "ωB97M-V in C-PCM": 174.5}, {"member": "Ge(GeH₃)F₂–H", "ωB97M-V": 142.5, "PBE0-D3(BJ)": 134.6, "r²SCAN-D4": 108.0, "LC-ωPBE-D3(BJ)": 148.5, "ωB97M-V in C-PCM": 128.7}], "agreement": {"margin": 4.0, "all methods": {"on_each_member's_sign": {"agree": 2, "disagree": 0}, "on_each_pair's_order": {"agree": 1, "disagree": 0}}, "PBE0-D3(BJ) against ωB97M-V": {"on_each_member's_sign": {"agree": 2, "disagree": 0}, "on_each_pair's_order": {"agree": 1, "disagree": 0}, "mean_difference": -8.35, "mean_absolute_difference_as_percent_of_the_mean_size": 5.2, "mean_absolute_difference_in_changes_between_members_as_percent_of_their_mean_size": 2.7}, "r²SCAN-D4 against ωB97M-V": {"on_each_member's_sign": {"agree": 2, "disagree": 0}, "on_each_pair's_order": {"agree": 1, "disagree": 0}, "mean_difference": -26.4, "mean_absolute_difference_as_percent_of_the_mean_size": 16.6, "mean_absolute_difference_in_changes_between_members_as_percent_of_their_mean_size": 48.5}, "LC-ωPBE-D3(BJ) against ωB97M-V": {"on_each_member's_sign": {"agree": 2, "disagree": 0}, "on_each_pair's_order": {"agree": 1, "disagree": 0}, "mean_difference": 5.3, "mean_absolute_difference_as_percent_of_the_mean_size": 3.3, "mean_absolute_difference_in_changes_between_members_as_percent_of_their_mean_size": 4.2}, "ωB97M-V in C-PCM against ωB97M-V": {"on_each_member's_sign": {"agree": 2, "disagree": 0}, "on_each_pair's_order": {"agree": 1, "disagree": 0}, "mean_difference": -7.5, "mean_absolute_difference_as_percent_of_the_mean_size": 4.7, "mean_absolute_difference_in_changes_between_members_as_percent_of_their_mean_size": 38.0}}}]}